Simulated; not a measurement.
{"formula": "Cs2LiTiSb2", "space_group": "Ibam", "property": "orbital make-up of the electronic states", "method": {"name": "r²SCAN+rVV10, with Löwdin's projections of the states", "program": "our DFT code", "known_error": "In our tests on 61 crystals, our DFT code and VASP agreed within 0.05 eV on a centre and 1 point on a share nine times in ten, but another choice of orbitals often changes a share by 10 to 60% of itself, and typically moves a centre by 0.1 eV, or by 0.3 for an early metal's d and 0.7 for a metal's p."}, "notes": ["Our DFT code projects the states on free atoms' orbitals, made orthogonal by Löwdin's method, and our own script averages over energy, so counts and shares are approximate.", "A shell's centre is the mean energy of the middle 80% of its filled states, over all its element's atoms, and its marks are the means around their 10% and 90% points. Its count includes its share of the bonds, so a formally empty shell has one too.", "Energies are from the valence-band top, and states are counted down to −17 eV. A shell may have gaps between its marks, so its centre is a mean and needn't be a level. Weight in a distant band can pull a mark far out, and the centre too.", "The shares of the highest filled and the lowest empty state are means over any states that are degenerate with them. Those within 0.3 eV can differ, since a flatter band nearby can outweigh that state.", "The rest of the states lies in shells that aren't named, such as most elements' outer s, or in no orbital, as between the atoms. Most metals' empty p shells aren't projected on, so their neighbours' counts and shares take in part of that weight.", "The empty d shell of Cs isn't projected on, so the other atoms' shares take in part of that weight.", "These states are calculated without spin–orbit coupling, which would split Cs 5p and Sb 5p.", "The remaining notes are on the crystal's structure and ground state.", "Without a U, the gap in r²SCAN+rVV10 of a compound with moments on an open d shell can be several times too narrow.", "r²SCAN+rVV10 can choose the wrong magnetic order, or give one to a crystal that really has none."], "structure": {"cell": {"a": 7.011, "b": 17.256, "c": 6.854}, "sites": [["Cs", "8j", 0.2232, 0.1789, 0], ["Li", "4a", 0, 0, 0.25], ["Ti", "4b", 0.5, 0, 0.25], ["Sb", "8j", 0.2287, 0.4157, 0]], "relaxed_in": "r²SCAN+rVV10", "starting_structure": "a guess, made by putting other elements into another crystal's structure, and relaxing or resizing it with learned potentials"}, "values": {"filled_shells": {"Cs 5p": {"electrons_per_atom": 5.9, "centre_eV": -9.85, "lower_mark_eV": -10.3, "upper_mark_eV": -9.3}, "Ti 3d": {"electrons_per_atom": 2.8, "centre_eV": -1.08, "lower_mark_eV": -3.3, "upper_mark_eV": -0.1}, "Sb 5s": {"electrons_per_atom": 1.7, "centre_eV": -8.41, "lower_mark_eV": -9.5, "upper_mark_eV": -7.6}, "Sb 5p": {"electrons_per_atom": 4.4, "centre_eV": -1.61, "lower_mark_eV": -2.6, "upper_mark_eV": -0.9}}, "shares_within_0.3_eV_of_the_valence_band_top_percent": {"Ti 3d": 84, "Sb 5p": 7, "Sb 5s": 1, "the rest": 8}, "shares_within_0.3_eV_of_the_conduction_band_bottom_percent": {"Ti 3d": 80, "Sb 5p": 4, "the rest": 16}, "shares_of_the_highest_filled_state_percent": {"Ti 3d": 76, "Sb 5p": 13, "Sb 5s": 2, "the rest": 9}, "shares_of_the_lowest_empty_state_percent": {"Ti 3d": 74, "the rest": 26}}, "ground_state": {"method": "r²SCAN+rVV10", "program": "our DFT code", "energy_above_hull_meV_per_atom": 0, "magnetic_order": "antiferromagnetic"}, "notes_on_the_results": {"notes": ["The highest energy at which Cs 5p holds most of the states is −9.53 eV, and the next band begins 0.50 eV above that."]}, "run_times": {"this_property": ["Our DFT code, r²SCAN+rVV10 single point with density of states (24 atoms, 75 k-points, 405-point k-mesh for the density of states, spin-polarised): 6.9 min on 16 vCPUs (Intel Xeon)."]}}